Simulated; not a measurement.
{"title": "Ge (adatom) + As (top layer) → Ge (top layer) + As (adatom), on Si(001)-2×1, with its top layer of As", "sort": "incorporation of an adatom", "process": "epitaxy on Si from the vapour, or its doping, pretreatment or contamination", "equation": "Ge (adatom) + As (top layer) → Ge (top layer) + As (adatom)", "surface": "Si(001)-2×1, with its top layer of As: rows of dimers, eight to a cell. It is clean.", "series": [{"series": "incorporation of an adatom, as the top layers change (dopant: Ge; crystal: Si; face: (001)-2×1; cover: none)", "what_changes": "the top layers", "here": "with its top layer of As"}, {"series": "incorporation of an adatom, as the dopant changes (crystal: Si; face: (001)-2×1; cover: none; top layers: with its top layer of As)", "what_changes": "the dopant", "here": "Ge"}], "method": {"slab": "The slab has 7 atomic layers, and was built at the bulk's r²SCAN+rVV10 lattice constants. Its lowest two layers are held, as is the underside's ending of H. The top's reconstruction and cover were chosen, and weren't tested against others. For this record DFT relaxed all but the 64 held atoms of the slab's 145 (GeSi₉₆As₁₆H₃₂), in a periodic cell of 15.37 by 15.37 Å at 90° (2.36 nm²) that is 22.5 Å high.", "dft": "Plane-wave PAW DFT in our DFT code, with a cutoff of 510 eV (around which the plane waves fade out), the single k-point (0.25, 0.25), Gaussian smearing of 0.02 eV and a dipole correction. Structures were converged on r²SCAN+rVV10's own forces, to 0.03 eV/Å unless a doubt says otherwise, by our optimiser, in which a learned potential only chooses the next point. Each energy is then a single point with a search for lower electronic states, magnetic ones included. The values in HSE06-D3(BJ), rev-vdW-DF2, RPBE and ωB97M-V are such single points on r²SCAN+rVV10's structures, and not those methods' own minima or saddles. RPBE has no dispersion term, so can put a state that dispersion binds, as it does a large adsorbed molecule, far too high.", "search": "Where a state's sites or forms were searched, that was done with the potential PET-MAD (PET-MAD-S 1.6, learned from r²SCAN without spin), with D3(BJ) added. DFT relaxed the lowest few, and its lowest is given, passing over any that were seen to have split or swapped atoms. A lower form may exist. Further starts, with the atom inside an opened dimer, were built by rule."}, "known_errors": ["This sort of energy hasn't been checked against measurements.", "On our structures, mostly of non-metals, VASP's single points repeated 133 of r²SCAN+rVV10's barriers to 0.008 eV on average (1% of their mean size), and 159 reaction energies to 0.012 eV (1%). A finer k-mesh moved such values by under 0.01 eV on average (under 1%), and by 0.17 eV at most.", "Energies are electronic ones, extrapolated to no smearing, with no zero-point, thermal or entropy terms and no spin–orbit coupling. They hold for this slab and coverage, and the slab's size wasn't varied for this case."], "doubts": ["Some of these results are doubtful; see the notes after them."], "values": [{"quantity": "incorporation energy", "definition": "The change in energy as an adatom of Ge and one As atom of the top layer swap roles, which is negative where that is favoured. Each adatom is in the lowest place that was found near the site, other than those in which it enters the lattice, which can be lower. No path between the two was calculated.", "eV": {"r²SCAN+rVV10": 0.51, "HSE06-D3(BJ)": 0.61, "rev-vdW-DF2": 0.65, "RPBE": 0.53}, "agreement": "The slab's 3 methods with dispersion agree on the sign, and span 0.14 eV, or 27% of r²SCAN+rVV10's value. RPBE, without dispersion, has the same sign as r²SCAN+rVV10."}], "states": {"about": "All of these are r²SCAN+rVV10's, unless a key names another method. An atom's number is its place in the cell, and a bonded neighbour is any atom within about 1.3 times the sum of the covalent radii, which at a saddle can be a mere contact. Bader's charges are left out where their basins were doubtful, and on a slab with covalent bonds between like atoms, where their signs can mislead. Löwdin's are on another scale, and are too positive by the electrons that their orbitals miss, as their mean shows. A slab's gap and edges are those of the whole thin slab at its k-points, surface states and underside included, so they aren't the material's own. Those points omit Γ, so they can overstate even the slab's gap, and serve only to compare states. The dipole is the whole cell's, and is positive where its positive end is on top.", "each": [{"state": "Ge as an adatom", "formula": "GeSi₉₆As₁₆H₃₂", "forms_relaxed_by_dft": 2, "bonded_neighbours_Å": {"Ge145": "As12 2.46, As11 2.46", "As11": "Si23 2.41, Si27 2.44, Ge145 2.46"}, "loewdin_charges_e": {"Ge145": 0.18, "As11": -0.15, "mean of all atoms": 0.04}, "gap_eV": {"r²SCAN+rVV10": 1.37, "HSE06-D3(BJ)": 1.8}, "band_edges_from_the_vacuum_eV": {"r²SCAN+rVV10": {"highest_filled": -5.74, "lowest_empty": -4.37}, "HSE06-D3(BJ)": {"highest_filled": -5.94, "lowest_empty": -4.14}}, "dipole_e_Å": -0.55, "positions_Å": "As11 7.53 7.66 15.21; As12 11.70 7.66 15.21; Si23 7.79 5.75 13.75; Si27 7.76 9.62 13.77; Ge145 9.61 8.57 16.15"}, {"state": "Ge in the top layer, and the As atom that it displaced as an adatom nearby", "formula": "GeSi₉₆As₁₆H₃₂", "forms_relaxed_by_dft": 7, "bonded_neighbours_Å": {"As145": "Ge11 2.36, As12 2.39", "Ge11": "As145 2.36, As12 2.57, Si23 2.43, Si27 2.43"}, "loewdin_charges_e": {"As145": -0.16, "Ge11": 0.08, "mean of all atoms": 0.04}, "gap_eV": {"r²SCAN+rVV10": 1.09, "HSE06-D3(BJ)": 1.52}, "band_edges_from_the_vacuum_eV": {"r²SCAN+rVV10": {"highest_filled": -5.17, "lowest_empty": -4.08}, "HSE06-D3(BJ)": {"highest_filled": -5.4, "lowest_empty": -3.88}}, "dipole_e_Å": -0.7, "positions_Å": "Ge11 8.37 7.69 15.03; As12 10.94 7.69 14.99; Si23 7.83 5.67 13.78; Si27 7.83 9.70 13.78; As145 9.66 7.69 17.01"}]}, "notes_on_the_results": {"doubts": ["As DFT relaxed the state “Ge in the top layer, and the As atom that it displaced as an adatom nearby”, Ge11–As12 formed."]}, "run_times": ["relaxations with the learned potential PET-MAD and D3(BJ), 2 runs (145 atoms): 266 to 406 s each on 8 vCPUs (AMD EPYC, Intel Xeon).", "r²SCAN+rVV10 relaxation in our DFT code, with the learned potential PET-MAD choosing the steps, 10 runs (145 atoms): 96 to 939 s each on 16 vCPUs (AMD EPYC, Intel Xeon).", "r²SCAN+rVV10 single point in our DFT code, with a search for lower electronic states, 10 runs (145 atoms): 159 to 6,121 s each on 16 vCPUs (AMD EPYC, Intel Xeon).", "rev-vdW-DF2 single point in our DFT code, with a search for lower electronic states, 2 runs (145 atoms): 63 to 150 s each on 16 vCPUs (AMD EPYC, Intel Xeon).", "RPBE single point in our DFT code, with a search for lower electronic states, 2 runs (145 atoms): 117 to 287 s each on 16 vCPUs (AMD EPYC, Intel Xeon).", "HSE06-D3(BJ) single point in our DFT code, with a search for lower electronic states, 2 runs (145 atoms): 587 to 2,326 s each on 16 vCPUs (AMD EPYC, Intel Xeon).", "ωB97M-V single point in our DFT code, with a search for lower electronic states (145 atoms): 6,585 s on 16 vCPUs (Intel Xeon)."]}